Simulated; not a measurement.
{"material": "P6₃/mmc PtSb(10-10) on Pnma SrSnO₃(001)", "family": "metals on semiconductors and insulators", "design": {"substrate": "SrSnO3", "film": "PtSb", "fit": 1}, "method": "One abrupt interface between two stoichiometric slabs in vacuum, at 0 K, with the film strained to the substrate. Each crystal was relaxed beforehand in r²SCAN+rVV10 in VASP. The learned potential PET-MAD ranked its faces and endings, and with D3 chose the arrangement, and but for a ferromagnet set the film's thinning and inner displacements and each slab's far face, which DFT holds as they are. r²SCAN+rVV10 in our DFT code (PAW, 480 eV, dipole correction) relaxed up to 6 Å on each side of the interface, and the same atoms of each slab alone, for up to three pairs of endings. The values are those of the pair with the highest work of separation less what its two cuts cost in the potential. Band edges are those of the unstrained bulk crystals in HSE06, plus any spin–orbit shift from r²SCAN in VASP, lined up by the atoms' potentials in each slab's middle, and followed to the interface along any field there.", "check_against_measurements": {"summary": "The barriers were compared with published measurements on 249 pairs, whatever face was measured and with a pair's two barriers related by its measured gap, and were 0.45 eV off for electrons and 0.53 for holes (root mean square), with the largest misses on wide gaps. Their differences between two substrates under one metal beat predicting none, though for electrons only narrowly without the gaps of over 5 eV, but those between two metals on one substrate didn't: they were 0.44 eV off against 0.38, though 70% of those measured at 0.2 eV or more had the right sign. The works were compared with those of 62 pairs, mostly from liquid drops on ceramics or glass and then raised by 28% (the median by which the solid metals' calculated surface energies exceed their liquids' measured surface tensions), and were 0.76 J/m² too high on average, most of all on nitrides, SiC and diamond, and their differences were worse than predicting none (1.04 against 0.54 J/m²). The dipole is unchecked. Where two metals' barriers were calculated to differ by 0.65 eV or more, the measured difference was typically a third of that, so a ranking of metals is the calculation's, and may not hold in real contacts. The 25 electron barriers that were calculated at 0.6 eV or less, with 1.5 eV or more for holes, were 0.5 eV too low on average. About a fifth of the library was added after this comparison: most of its magnets, ordered alloys and semimetals, every crystal of over 24 atoms, and those with Pr, Nd or a noble gas. Eleven electron barriers with those metals, seven of them Cr's, were then 0.77 eV off, or 0.43 without Cr on BN, which was 2.2 eV too low. Three more were stopped unfinished.", "properties": {"electron barrier": {"bar": "missed, with an error in a change of substrate of 0.63 eV, against a bar of 0.40 and 1.31 for predicting no change", "least_change_taken_as_resolved": "0.65 eV"}, "hole barrier": {"bar": "missed, with an error in a change of substrate of 0.80 eV, against a bar of 0.40 and 1.71 for predicting no change", "least_change_taken_as_resolved": "0.8 eV"}}, "failed": {"a barrier's change between two metals on one substrate": "an error of 0.44 eV, against a bar of 0.40 and 0.38 for predicting no change", "work of separation": "an error in a change of 1.04 J/m², against a bar of 0.45 and 0.54 for predicting no change"}}, "known_limit": "Against measurements of liquid metals on crystals with a gap, this method's works of separation did worse than predicting no change. They are those of ideal, clean faces, and can be many times the measured ones, above all on diamond, SiC and nitrides. Where a line on other endings gives only their values, their warnings weren't printed. Such an ending may have a field, charge in its bands, next to no gap or rearranged atoms, as about half of those in a test of junctions did.", "warnings": ["Nothing tests whether the two crystals would react, or whether this interface could be grown. Other faces, endings or oxygen contents can give very different values."], "substrate": {"formula": "SrSnO3", "space_group": "Pnma", "lattice_lengths_A": [5.719, 8.081, 5.718], "face": "(001)", "cells_in_the_ending": 1, "outer_planes_before_relaxing": "O₂, O at 0.9 Å, Sr₂Sn₂ at 1.2 Å, O at 1.6 Å", "hse06_gap_eV": 3.57, "spin_orbit_coupling_included": true, "bare_ionisation_energy_eV": 7.52, "bare_electron_affinity_eV": 3.94}, "film": {"formula": "PtSb", "space_group": "P6_3/mmc", "lattice_lengths_A": [4.16, 4.16, 5.52], "face": "(10-10)", "cells_in_the_ending": 1, "outer_planes_before_relaxing": "Sb, Pt₂ at 1.2 Å, Sb at 2.4 Å", "bare_work_function_eV": 4.69}, "fit": "2 cells of PtSb(10-10) on 1 of SrSnO₃(001), with [0001] along [100], in 46.2 Å² and 102 atoms; the film is strained by +3.6% and −2.9% in the plane and −0.2% along its normal", "values": {"electron_barrier_eV": 0.62, "hole_barrier_eV": 2.96, "work_of_separation_J_per_m2": 0.77, "shortest_distance_across_A": 1.95, "interface_dipole_eV": 0.13}, "standard_errors": {}, "definitions": {"electron_barrier_eV": "The substrate's conduction edge less the Fermi level.", "hole_barrier_eV": "The Fermi level less the substrate's valence edge.", "work_of_separation_J_per_m2": "The energy to part the interface into two relaxed slabs, with the film still strained.", "shortest_distance_across_A": "The shortest distance between an atom of the substrate and one of the film.", "interface_dipole_eV": "How far joining raises the film's levels against the substrate's, from where a common vacuum level puts them."}, "search": ["the learned potential PET-MAD, with D3's dispersion, relaxed 32 placings of 2 pairs of endings, and has a work of separation of 0.97 J/m² for this one", "SrSnO₃ ends, before relaxing and in one cell of its face, in O₂, O at 0.9 Å, Sr₂Sn₂ at 1.2 Å, O at 1.6 Å", "PtSb ends, before relaxing and in one cell of its face, in Sb, Pt₂ at 1.2 Å, Sb at 2.4 Å"], "other_endings": ["in the same DFT with SrSnO₃ ending in O, O at 0.4 Å, O at 1.2 Å, Sr₂Sn₂ at 1.6 Å, which ranks 0.09 J/m² behind: electron barrier 0.42 eV, hole barrier 3.16 eV, dipole −0.09 eV and work of separation 0.84 J/m²"], "bonding": "shortest distance across 1.95 Å (Sb–O, the film's atom first); contacts within 1.17 times their covalent radii and 0.7 Å of both atoms' shortest: Sb–O 4.3 per nm² at 1.95–1.99 Å", "structure": {"cell_A": [[5.719, 0.0, 0.0], [0.0, 8.081, 0.0], [0.0, 0.0, 48.0]], "symbols": "O O O Sr Sn Sn Sr O O O O O O Sr Sn Sn Sr O O O O O O Sr Sn Sn Sr O O O O O O Sr Sn Sn Sr O O O O O O Sr Sn Sn Sr O O O O O O Sr Sn Sn Sr O O O O O O Sr Sn Sn Sr O O O Sb Pt Pt Sb Sb Pt Pt Sb Sb Pt Pt Sb Sb Pt Pt Sb Sb Pt Pt Sb Sb Pt Pt Sb Sb Pt Pt Sb Sb Pt Pt Sb", "substrate_atoms": 70, "positions_from_the_learned_potential_A": [[1.72, 8.01, 6.95], [1.72, 4.11, 6.95], [5.39, 2.02, 7.53], [2.87, 6.06, 7.87], [0.1, 3.99, 8.04], [0.1, 0.05, 8.04], [2.83, 2.02, 7.67], [5.43, 6.06, 8.13], [4.04, 0.22, 9.09], [4.05, 3.82, 9.09], [1.12, 0.26, 9.76], [1.12, 3.78, 9.76], [2.74, 6.06, 10.4], [5.52, 2.02, 10.85], [2.86, 4.04, 10.8], [2.86, 8.08, 10.8], [0.13, 6.06, 10.85], [2.98, 2.02, 11.18], [4.47, 7.8, 12.06], [4.47, 4.32, 12.06], [1.62, 7.8, 12.43], [1.62, 4.32, 12.43], [0.07, 2.02, 13.29], [3.01, 6.06, 13.64], [0.0, 4.04, 13.67], [0.0, 0.0, 13.67], [2.71, 2.02, 13.7], [5.65, 6.06, 14.05], [4.1, 0.28, 14.91], [4.1, 3.76, 14.91], [1.24, 0.28, 15.29], [1.24, 3.76, 15.29], [2.79, 6.06, 16.15], [5.57, 2.02, 16.5], [2.86, 4.04, 16.53], [2.86, 0.0, 16.53], [0.15, 6.06, 16.56], [2.93, 2.02, 16.91], [4.47, 7.8, 17.77], [4.47, 4.32, 17.77], [1.62, 7.8, 18.15], [1.62, 4.32, 18.15], [0.07, 2.02, 19.01], [3.01, 6.06, 19.36], [0.0, 4.04, 19.39], [0.0, 0.0, 19.39], [2.71, 2.02, 19.42], [5.65, 6.06, 19.77], [4.1, 0.28, 20.63], [4.1, 3.76, 20.63], [1.23, 0.29, 21.05], [1.23, 3.75, 21.04], [2.73, 6.06, 21.94], [5.59, 2.02, 22.22], [2.87, 4.03, 22.24], [2.87, 0.01, 22.24], [0.15, 6.06, 22.21], [3.03, 2.02, 22.66], [4.51, 7.76, 23.46], [4.51, 4.36, 23.46], [1.65, 7.94, 23.92], [1.65, 4.18, 23.92], [0.11, 2.02, 25.0], [2.83, 6.06, 25.11], [5.65, 4.09, 25.1], [5.65, 8.03, 25.09], [2.7, 2.02, 25.12], [0.27, 6.07, 25.55], [3.87, 0.05, 26.19], [3.86, 4.0, 26.19], [1.03, 6.07, 41.05], [5.34, 0.0, 39.79], [2.43, 0.01, 39.79], [3.88, 2.03, 38.74], [1.02, 0.01, 37.49], [5.31, 2.03, 36.32], [2.46, 2.03, 36.32], [3.89, 0.01, 35.12], [1.03, 6.07, 33.96], [5.32, 0.01, 32.76], [2.46, 0.01, 32.76], [3.88, 2.03, 31.56], [1.04, 0.0, 30.37], [5.36, 6.07, 29.23], [2.43, 6.07, 29.16], [3.89, 0.02, 28.21], [1.03, 2.03, 41.05], [5.34, 4.04, 39.79], [2.43, 4.05, 39.79], [3.88, 6.07, 38.74], [1.02, 4.05, 37.49], [5.31, 6.07, 36.32], [2.46, 6.07, 36.32], [3.89, 4.05, 35.12], [1.03, 2.03, 33.96], [5.32, 4.05, 32.76], [2.46, 4.05, 32.76], [3.89, 6.07, 31.57], [1.04, 4.05, 30.37], [5.36, 2.03, 29.21], [2.41, 2.03, 29.15], [3.89, 4.04, 28.21]], "relaxed_positions_A": [[1.72, 8.01, 6.95], [1.72, 4.11, 6.95], [5.39, 2.02, 7.53], [2.87, 6.06, 7.87], [0.1, 3.99, 8.04], [0.1, 0.05, 8.04], [2.83, 2.02, 7.67], [5.43, 6.06, 8.13], [4.04, 0.22, 9.09], [4.05, 3.82, 9.09], [1.12, 0.26, 9.76], [1.12, 3.78, 9.76], [2.74, 6.06, 10.4], [5.52, 2.02, 10.85], [2.86, 4.04, 10.8], [2.86, 8.08, 10.8], [0.13, 6.06, 10.85], [2.98, 2.02, 11.18], [4.47, 7.8, 12.06], [4.47, 4.32, 12.06], [1.62, 7.8, 12.43], [1.62, 4.32, 12.43], [0.07, 2.02, 13.29], [3.01, 6.06, 13.64], [0.0, 4.04, 13.67], [0.0, 0.0, 13.67], [2.71, 2.02, 13.7], [5.65, 6.06, 14.05], [4.1, 0.28, 14.91], [4.1, 3.76, 14.91], [1.24, 0.28, 15.29], [1.24, 3.76, 15.29], [2.79, 6.06, 16.15], [5.57, 2.02, 16.5], [2.86, 4.04, 16.53], [2.86, 0.0, 16.53], [0.15, 6.06, 16.56], [2.93, 2.02, 16.91], [4.47, 7.8, 17.77], [4.47, 4.32, 17.77], [1.62, 7.8, 18.15], [1.62, 4.32, 18.15], [0.07, 2.02, 19.01], [3.01, 6.06, 19.36], [0.0, 4.04, 19.39], [0.0, 0.0, 19.39], [2.71, 2.02, 19.42], [5.65, 6.06, 19.77], [4.1, 0.28, 20.63], [4.1, 3.76, 20.63], [1.23, 0.32, 21.0], [1.25, 3.73, 20.99], [2.71, 6.05, 21.87], [5.61, 2.05, 22.28], [2.87, 4.03, 22.25], [2.84, -0.0, 22.21], [0.13, 5.96, 22.27], [3.02, 2.01, 22.62], [4.4, 7.64, 23.45], [4.43, 4.33, 23.62], [1.58, 7.94, 23.85], [1.56, 4.2, 23.8], [-0.07, 1.91, 24.87], [2.81, 6.04, 25.02], [5.69, 4.07, 25.33], [5.56, 8.03, 25.02], [2.68, 2.09, 25.05], [0.24, 6.21, 25.62], [3.77, 0.07, 26.22], [3.6, 4.03, 26.32], [0.96, 6.07, 41.13], [5.27, 0.0, 39.87], [2.36, 0.0, 39.87], [3.82, 2.02, 38.82], [0.95, 0.01, 37.57], [5.24, 2.03, 36.4], [2.39, 2.03, 36.4], [3.82, 0.01, 35.2], [0.96, 6.07, 34.04], [5.26, 0.01, 32.83], [2.38, 0.01, 32.84], [3.82, 2.02, 31.66], [0.95, 0.0, 30.43], [5.25, 6.07, 29.3], [2.38, 6.07, 29.3], [3.82, 0.01, 28.22], [0.96, 2.03, 41.13], [5.27, 4.04, 39.87], [2.36, 4.04, 39.87], [3.82, 6.06, 38.82], [0.95, 4.05, 37.57], [5.24, 6.07, 36.4], [2.39, 6.07, 36.4], [3.82, 4.05, 35.2], [0.96, 2.03, 34.04], [5.25, 4.05, 32.83], [2.38, 4.05, 32.82], [3.82, 6.07, 31.67], [0.95, 4.05, 30.43], [5.26, 2.03, 29.29], [2.37, 2.02, 29.29], [3.78, 4.04, 28.27]], "largest_force_eV_per_A": 0.067}, "run_times": ["structure search with the learned potential PET-MAD and D3 (102 atoms): 263 s on 16 vCPUs (AMD EPYC).", "r²SCAN+rVV10 potentials and edges of a bulk crystal in our DFT code (20 atoms): 15 s on 16 vCPUs (AMD EPYC).", "HSE06 band edges of a bulk crystal in our DFT code (20 atoms): 12 s on 60 vCPUs (AMD EPYC).", "r²SCAN+rVV10 relaxation of a slab in our DFT code, 5 runs (32 to 102 atoms): 44 to 510 s each on 16 vCPUs (AMD EPYC).", "r²SCAN+rVV10 single point of a slab in our DFT code, 5 runs (32 to 102 atoms): 44 to 204 s each on 16 vCPUs (AMD EPYC, Intel Xeon)."]}